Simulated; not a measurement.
{"formula": "MnCo4Ga3", "space_group": "R-3m", "property": "Bader charges", "method": {"name": "r²SCAN, with Bader's analysis of the density", "program": "our DFT code", "known_error": "In our tests on over 100 crystals, our DFT code's and VASP's mean charges of an element differed by 0.01 e in the median, and by about 0.3 e at most, in perchlorates, where our DFT code's match a calculation with all the electrons."}, "notes": ["Sites are numbered by element in the order of the structure's list, and are given only where an element's atoms differ by 0.05 e or more.", "A Bader charge is not an oxidation state: in a salt it's usually smaller, and in an alloy it also counts how the atoms share the space.", "Our own script averages the atoms' charges, and gives any maximum of the density on a bond between two like atoms of a non-metal or metalloid to those atoms.", "Electrons between the atoms, as in an electride, count as an atom's unless the density has a maximum there.", "The remaining notes are on the crystal's structure and ground state.", "r²SCAN can give a metal moments that are too large, or that the real one lacks, and can choose the wrong order."], "values": {"mean_charges_e": {"Mn": 0.58, "Co": -0.33, "Ga": 0.24}, "charges_of_unlike_sites_e": {"Co1": -0.3, "Co2": -0.36}, "mean_basin_volumes_Å3": {"Mn": 10.4, "Co": 12.1, "Ga": 11.7}}, "structure": {"cell": {"a": 4.051, "c": 19.818}, "sites": [["Mn", "3a", 0, 0, 0], ["Co", "6c", 0, 0, 0.1273], ["Co", "6c", 0, 0, 0.3771], ["Ga", "3b", 0, 0, 0.5], ["Ga", "6c", 0, 0, 0.2548]], "relaxed_in": "r²SCAN", "starting_structure": "a guess, made by putting other elements into another crystal's structure, and relaxing or resizing it with learned potentials"}, "ground_state": {"method": "r²SCAN", "program": "our DFT code", "energy_above_hull_meV_per_atom": 0, "magnetic_order": "antiferromagnetic"}, "run_times": {"this_property": ["Our DFT code, r²SCAN single point with Bader charges (16 atoms, 432 k-points, spin-polarised): 46 s on 16 vCPUs (AMD EPYC)."]}}